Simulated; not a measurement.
{"property": "how strain changes a point defect's energies", "host": "bixbyite Sc2O3", "formula": "Sc2O3", "defect": "F on a site of O paired with a vacancy of Sc", "symbol": "F_O–v_Sc", "method": "Plane-wave PAW DFT, in a supercell of 160 sites with one k-point away from Γ, Gaussian smearing of 0.01 eV and no symmetry, at 0 K and without vibrations, dispersion or spin–orbit coupling. Each charge starts from its own lowest site, structure and spin, which a search of many sites, rebonded shapes and random moves had found in r²SCAN and HSE06, without strain and with an older build. HSE06 relaxed the atoms to 0.005 eV/Å without strain, and to 0.01 at each strain of the series. DD-r²SCAN and r²SCAN each moved the atoms again, without strain. Each method has its own lattice and elastic constants, and its cutoff's middle is 510 eV in HSE06, 570 eV in DD-r²SCAN and 570 eV in r²SCAN. DD-r²SCAN is a dielectric-dependent global hybrid on r²SCAN, whose 23.5% of exact exchange is the inverse of r²SCAN's optical permittivity. Each relaxed cell was searched for lower electronic states. A strained one starts from the unstrained structure and magnetic order, so another form may come lower under strain. Dipoles come from the stress less the perfect supercell's, averaged over the defect's own symmetry. Charged formation energies have Kumagai and Oba's correction, with r²SCAN's static permittivity and its slope in the strain. Their dipoles take the band edge's own slope, in place of the program's estimated offset.", "known_error": "Against measurements, and as a share of their mean size, HSE06 missed the volumes of 12 dopants in Si, Ge, GaAs and diamond by 20% on average, the pressure shifts of 16 levels in Si, Ge, GaAs and InP by 19%, and the traceless dipoles of 6 defects in Si and diamond by 26%, with every clear sign right. Most of those levels' shifts are largely the band's own. No other host was checked, and so no oxide or nitride.", "definitions": "Strain and stress are positive in tension. The conventional cell's a lies along x and its b in the plane of x and y, and tensors are listed as xx, yy, zz, yz, xz and xy. The elastic dipole is minus the formation energy's slope in the strain, with the atoms' chemical potentials fixed. The relaxation volume is that energy's slope in the pressure, where 1 Å³ is 6.24 meV/GPa. It's the crystal's change of volume at a fixed number of sites. An atom's listed neighbours are only its nearest, and may leave out bonds that are over about a tenth longer. So these volumes and the series leave out the new site that a vacancy's atom may take elsewhere, which its formation volume and enthalpy would include. A charged defect's values depend on where its electrons go, and have the Fermi level tied to the valence band's top unless they name the conduction band. Where a strain splits either edge, dipoles and slopes take its mean, while the series takes the highest valence state and the lowest conduction one. Under biaxial strain the crystal is a film on the named plane with a free face, and under uniaxial stress a bar along the named direction with free sides, both by linear elasticity. Slopes are for the printed orientation under each equivalent plane or direction. The series takes at each sign the one that lowers the energy most, as if the defect could turn. The values hold only for the printed form and its copies under the host's symmetry. Any form on an unlike site or along an unlike bond wasn't strained, though it can lie close in energy and have slopes of the other sign.", "notes": ["By the search it can also take the charge +1 and +2, at which it wasn't strained."], "host_crystal": {"space_group": "Ia-3", "a_b_c_Å": {"HSE06": [9.825, 9.825, 9.825], "DD-r²SCAN": [9.799, 9.799, 9.799], "r²SCAN": [9.834, 9.834, 9.834]}, "volume_per_atom_Å3": {"HSE06": 11.85, "DD-r²SCAN": 11.76, "r²SCAN": 11.89}, "bulk_modulus_GPa": {"HSE06": 182, "DD-r²SCAN": 192, "r²SCAN": 182}, "elastic_constants_in_HSE06_GPa": {"C11": 292, "C12": 128, "C44": 95}, "band_gap_eV": {"HSE06": 5.71, "DD-r²SCAN": 6.73, "r²SCAN": 4.44}, "gap_under_pressure_meV_per_GPa": {"HSE06": 8.1, "DD-r²SCAN": 8.1, "r²SCAN": 8.3}, "dipole_to_add_per_unit_charge_for_the_conduction_band_in_HSE06_eV": [1.5, 1.5, 1.5, 0.0, 0.0, 0.0]}, "states": [{"charge": -2, "net_spin_μB": 0, "structure_in_HSE06": {"point_group_within_0.1_Å": "1", "in_words": "One F has 3 Sc at 2.11 to 2.25 Å, and lies 0.21 Å from a site of O, which in the perfect crystal has 4 neighbours at a mean 2.12 Å. A site of Sc, which in the perfect crystal has 6 neighbours at a mean 2.12 Å, is empty, with 1 F at 2.31 Å and 5 O at 2.38 to 2.40 Å from its middle.", "nearest_atoms_Å": ["F 0.53 0.67 -0.78", "Sc -0.58 2.20 -1.72", "Sc 1.96 -0.79 -1.32", "Sc 1.61 1.79 0.84", "O -2.09 -1.79 -0.63", "O -1.65 -2.08 2.35", "O 0.90 -2.22 -0.35", "O 1.05 0.46 2.17", "O -1.93 0.91 1.90"]}, "Bader_charges_and_volumes_in_HSE06": "F -0.83 e and 14.4 Å³; the perfect host's O -1.43 e and 14.1 Å³; the perfect host's Sc +2.14 e and 8.4 Å³", "elastic_dipole_eV": {"HSE06": [8.1, 9.0, 9.9, -1.9, 2.5, -2.9], "DD-r²SCAN": [8.0, 8.8, 9.7, -2.1, 2.7, -3.1], "r²SCAN": [7.3, 8.1, 8.9, -2.0, 2.4, -2.8]}, "relaxation_volume_Å3": {"HSE06": 7.9, "DD-r²SCAN": 7.4, "r²SCAN": 7.1}, "relaxation_volume_with_the_Fermi_level_at_the_conduction_band_Å3": {"HSE06": 5.3, "DD-r²SCAN": 4.8, "r²SCAN": 4.5}, "slopes_of_the_formation_energy": {"meV_per_%_of_biaxial_strain": {"(0 0 1)": {"HSE06": -84, "DD-r²SCAN": -80, "r²SCAN": -73}, "(0 1 0)": {"HSE06": -102, "DD-r²SCAN": -99, "r²SCAN": -89}, "(1 0 0)": {"HSE06": -118, "DD-r²SCAN": -114, "r²SCAN": -104}}, "meV_per_%_of_strain_under_uniaxial_stress": {"[1 1 0]": {"HSE06": 4, "DD-r²SCAN": 7, "r²SCAN": 7}, "[1 -1 0], [0 1 -1]": {"HSE06": -68, "DD-r²SCAN": -69, "r²SCAN": -63}, "[1 0 -1]": {"HSE06": -8, "DD-r²SCAN": -5, "r²SCAN": -4}, "[1 0 1]": {"HSE06": -70, "DD-r²SCAN": -71, "r²SCAN": -64}, "[0 1 1]": {"HSE06": -21, "DD-r²SCAN": -17, "r²SCAN": -16}}}}], "agreement_of_the_methods": "Each of the defect's volumes and slopes has 3 methods. Of the 9 that aren't close to zero, they agree on every sign, and their range is a median 12% of the largest size.", "series_in_HSE06": {"hydrostatic_pressure": {"volume_change_%": [-1.5, 0.0, 1.5], "pressure_GPa": [2.83, 0.0, -2.64], "band_gap_eV": [5.734, 5.712, 5.69], "charge_-2": {"change_in_formation_energy_meV": [127, 0, -140], "mean_distance_from_F_to_its_3_nearest_Sc_Å": [2.144, 2.156, 2.168], "mean_distance_from_an_empty_site_of_Sc_to_its_neighbours_Å": [2.345, 2.375, 2.404]}}, "biaxial_strain_on_(0 0 1)_unless_another_is_named": {"strain_%": [-2.0, -1.0, 0.0, 1.0, 2.0], "stress_GPa": [-6.55, -3.17, 0.0, 2.97, 5.76], "volume_change_per_unit_strain": 1.13, "band_gap_eV": [5.673, 5.697, 5.712, 5.649, 5.582], "rise_of_the_valence_top_beyond_its_mean_slope_meV": [67, 31, 0, 46, 92], "charge_-2": {"plane": ["(0 0 1)", "(0 0 1)", null, "(1 0 0)", "(1 0 0)"], "change_in_formation_energy_meV": [-34, 6, 0, -225, -480], "mean_distance_from_F_to_its_3_nearest_Sc_Å": [2.149, 2.152, 2.156, 2.169, 2.183], "mean_distance_from_an_empty_site_of_Sc_to_its_neighbours_Å": [2.333, 2.353, 2.375, 2.397, 2.419]}}, "uniaxial_stress_along_[1 1 0]_unless_another_is_named": {"strain_%": [-1.0, 0.0, 1.0], "stress_GPa": [-2.39, 0.0, 2.29], "volume_change_per_unit_strain": 0.43, "band_gap_eV": [5.704, 5.712, 5.688], "rise_of_the_valence_top_beyond_its_mean_slope_meV": [15, 0, 18], "charge_-2": {"direction": ["[1 1 0]", null, "[1 0 1]"], "change_in_formation_energy_meV": [-40, 0, -109], "mean_distance_from_F_to_its_3_nearest_Sc_Å": [2.158, 2.156, 2.164], "mean_distance_from_an_empty_site_of_Sc_to_its_neighbours_Å": [2.368, 2.375, 2.385]}}}, "run_times": ["HSE06 relaxation and search for lower states of the perfect supercell, in the DFT code (160 atoms): 33 s on one H200.", "HSE06 relaxation and search for lower states, in the DFT code (159 atoms): 35 s on one H100.", "HSE06 relaxations and searches for lower states under strain of the perfect supercell, in the DFT code, 5 runs (160 atoms): 64 to 115 s each on one H200.", "HSE06 relaxations and searches for lower states under strain, in the DFT code (159 atoms): 226 s on one H100.", "DD-r²SCAN relaxation and search for lower states of the perfect supercell, in the DFT code (160 atoms): 51 s on one H200.", "DD-r²SCAN relaxation and search for lower states, in the DFT code (159 atoms): 52 s on one H100.", "r²SCAN relaxation and search for lower states of the perfect supercell, in the DFT code (160 atoms): 311 s on 8 vCPUs (AMD EPYC).", "r²SCAN relaxation and search for lower states, in the DFT code (159 atoms): 415 s on 8 vCPUs (Intel Xeon)."]}